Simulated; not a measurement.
{"series": "Wet etching by OH⁻ with N(CH₃)₄⁺, with 3 further water molecules: Si–CH₂SiH₃, with OH or F on the centre", "what_changes": "the number of F groups on the centre", "about": "These values are gathered from the members' own records, and the series may have further members that aren't given here. A pair of members is compared in the methods that have both. The methods disagree on it if two put it in opposite orders, each by more than any stated margin, and it's otherwise too close to tell if one is within that margin. Signs are counted likewise. A percentage is null where the mean size is within the margin. Agreement between methods doesn't show that they're right.", "quantities": [{"quantity": "the free-energy barrier at 25 °C, in kJ/mol, as the largest rise from the separate reactants, their complex or an intermediate", "methods_and_checks": ["Each cluster is a free molecule, whose name gives the bond that breaks after a dash, or as atoms 1 and 2 of its SMILES, and one step's rate isn't a film's etch rate. The functionals' values are def2-TZVPD single points by PySCF 2.15.1, in SMD water unless another continuum is named, on B3LYP-D4's structures, which a learned potential proposed, and with B3LYP-D4's vibrations. Any CCSD(T) is Psi4 1.11's DLPNO, with MP2's correction to the basis limit and ωB97M-V's solvation. The separate reactants are the cluster alone, and the etchant with its waters, each at 1 mol/L but for water, which is pure. Every method's barrier is along the path whose top is the lowest found by ωB97M-V, though it may start from a minimum beside that path, and every method's highest free energy is on that same path, which needn't be the lowest by the other methods. These calculations missed their check against measurements. ωB97M-V's barriers are 13 kJ/mol (17%) off on average for molecules in water, and order 49 of 53 clearly different pairs rightly, but its differences are about as far off as the measured ones are large. Against films' etch rates it's 27 kJ/mol (30%) off for Si, Ge and their compounds, and 44 (54%) too low for metals' oxides. It orders only 24 of 35 clear pairs of films rightly, and wrongly makes nitride faster than silica in dilute HF, and Ge slower than Si in H₂O₂.", "Water's own path also runs in such a bath, so a barrier above water's doesn't mean that this etchant slows the step.", "The etchant's parts start together, and the cost of bringing them together from a dilute bath is left out."], "members": [{"member": "Si(OH)₃–CH₂SiH₃", "note": "Associative. Its zero leaves out the coming together of C₄H₁₂N⁺ and OH⁻ from a dilute bath, whose free energy is +6 kJ/mol by ωB97M-V at 1 mol/L, from three waters round each.", "ωB97M-V": 104.4, "PBE0-D3(BJ)": 109.1, "r²SCAN-D4": 109.2, "LC-ωPBE-D3(BJ)": 116.5, "ωB97M-V in C-PCM": 102.0}, {"member": "Si(OH)₂F–CH₂SiH₃", "note": "Associative. Its zero leaves out the coming together of C₄H₁₂N⁺ and OH⁻ from a dilute bath, whose free energy is +6 kJ/mol by ωB97M-V at 1 mol/L, from three waters round each.", "ωB97M-V": 114.6, "PBE0-D3(BJ)": 118.5, "r²SCAN-D4": 115.2, "LC-ωPBE-D3(BJ)": 128.3, "ωB97M-V in C-PCM": 110.3}, {"member": "Si(OH)F₂–CH₂SiH₃", "note": "Associative. Its zero leaves out the coming together of C₄H₁₂N⁺ and OH⁻ from a dilute bath, whose free energy is +6 kJ/mol by ωB97M-V at 1 mol/L, from three waters round each.", "ωB97M-V": 126.8, "PBE0-D3(BJ)": 119.9, "r²SCAN-D4": 118.4, "LC-ωPBE-D3(BJ)": 134.2, "ωB97M-V in C-PCM": 129.6}, {"member": "SiF₃–CH₂SiH₃", "note": "Associative. Its zero leaves out the coming together of C₄H₁₂N⁺ and OH⁻ from a dilute bath, whose free energy is +6 kJ/mol by ωB97M-V at 1 mol/L, from three waters round each.", "ωB97M-V": 140.5, "PBE0-D3(BJ)": 134.7, "r²SCAN-D4": 124.2, "LC-ωPBE-D3(BJ)": 141.8, "ωB97M-V in C-PCM": 135.8}], "agreement": {"margin": 4.0, "all methods": {"on_each_member's_sign": {"agree": 4, "disagree": 0}, "on_each_pair's_order": {"agree": 5, "disagree": 0, "too_close_to_tell": 1}}, "PBE0-D3(BJ) against ωB97M-V": {"on_each_member's_sign": {"agree": 4, "disagree": 0}, "on_each_pair's_order": {"agree": 5, "disagree": 0, "too_close_to_tell": 1}, "mean_difference": -1.03, "mean_absolute_difference_as_percent_of_the_mean_size": 4.4, "mean_absolute_difference_in_changes_between_members_as_percent_of_their_mean_size": 36.9}, "r²SCAN-D4 against ωB97M-V": {"on_each_member's_sign": {"agree": 4, "disagree": 0}, "on_each_pair's_order": {"agree": 5, "disagree": 0, "too_close_to_tell": 1}, "mean_difference": -4.82, "mean_absolute_difference_as_percent_of_the_mean_size": 6.2, "mean_absolute_difference_in_changes_between_members_as_percent_of_their_mean_size": 60.0}, "LC-ωPBE-D3(BJ) against ωB97M-V": {"on_each_member's_sign": {"agree": 4, "disagree": 0}, "on_each_pair's_order": {"agree": 6, "disagree": 0}, "mean_difference": 8.63, "mean_absolute_difference_as_percent_of_the_mean_size": 7.1, "mean_absolute_difference_in_changes_between_members_as_percent_of_their_mean_size": 34.8}, "ωB97M-V in C-PCM against ωB97M-V": {"on_each_member's_sign": {"agree": 4, "disagree": 0}, "on_each_pair's_order": {"agree": 6, "disagree": 0}, "mean_difference": -2.15, "mean_absolute_difference_as_percent_of_the_mean_size": 2.9, "mean_absolute_difference_in_changes_between_members_as_percent_of_their_mean_size": 20.2}}}, {"quantity": "the path's highest free energy above the separate reactants at 25 °C, in kJ/mol", "methods_and_checks": ["Each cluster is a free molecule, whose name gives the bond that breaks after a dash, or as atoms 1 and 2 of its SMILES, and one step's rate isn't a film's etch rate. The functionals' values are def2-TZVPD single points by PySCF 2.15.1, in SMD water unless another continuum is named, on B3LYP-D4's structures, which a learned potential proposed, and with B3LYP-D4's vibrations. Any CCSD(T) is Psi4 1.11's DLPNO, with MP2's correction to the basis limit and ωB97M-V's solvation. The separate reactants are the cluster alone, and the etchant with its waters, each at 1 mol/L but for water, which is pure. Every method's barrier is along the path whose top is the lowest found by ωB97M-V, though it may start from a minimum beside that path, and every method's highest free energy is on that same path, which needn't be the lowest by the other methods. These calculations missed their check against measurements. ωB97M-V's barriers are 13 kJ/mol (17%) off on average for molecules in water, and order 49 of 53 clearly different pairs rightly, but its differences are about as far off as the measured ones are large. Against films' etch rates it's 27 kJ/mol (30%) off for Si, Ge and their compounds, and 44 (54%) too low for metals' oxides. It orders only 24 of 35 clear pairs of films rightly, and wrongly makes nitride faster than silica in dilute HF, and Ge slower than Si in H₂O₂.", "Water's own path also runs in such a bath, so a barrier above water's doesn't mean that this etchant slows the step.", "The etchant's parts start together, and the cost of bringing them together from a dilute bath is left out."], "members": [{"member": "Si(OH)₃–CH₂SiH₃", "ωB97M-V": 89.1, "PBE0-D3(BJ)": 91.2, "r²SCAN-D4": 88.2, "LC-ωPBE-D3(BJ)": 105.8, "ωB97M-V in C-PCM": 80.6}, {"member": "Si(OH)₂F–CH₂SiH₃", "ωB97M-V": 86.5, "PBE0-D3(BJ)": 89.4, "r²SCAN-D4": 85.8, "LC-ωPBE-D3(BJ)": 102.8, "ωB97M-V in C-PCM": 78.1}, {"member": "Si(OH)F₂–CH₂SiH₃", "ωB97M-V": 84.9, "PBE0-D3(BJ)": 86.3, "r²SCAN-D4": 82.5, "LC-ωPBE-D3(BJ)": 98.8, "ωB97M-V in C-PCM": 77.2}, {"member": "SiF₃–CH₂SiH₃", "ωB97M-V": 77.4, "PBE0-D3(BJ)": 82.1, "r²SCAN-D4": 68.8, "LC-ωPBE-D3(BJ)": 82.9, "ωB97M-V in C-PCM": 66.8}], "agreement": {"margin": 4.0, "all methods": {"on_each_member's_sign": {"agree": 4, "disagree": 0}, "on_each_pair's_order": {"agree": 3, "disagree": 0, "too_close_to_tell": 3}}, "PBE0-D3(BJ) against ωB97M-V": {"on_each_member's_sign": {"agree": 4, "disagree": 0}, "on_each_pair's_order": {"agree": 4, "disagree": 0, "too_close_to_tell": 2}, "mean_difference": 2.77, "mean_absolute_difference_as_percent_of_the_mean_size": 3.3, "mean_absolute_difference_in_changes_between_members_as_percent_of_their_mean_size": 29.2}, "r²SCAN-D4 against ωB97M-V": {"on_each_member's_sign": {"agree": 4, "disagree": 0}, "on_each_pair's_order": {"agree": 4, "disagree": 0, "too_close_to_tell": 2}, "mean_difference": -3.15, "mean_absolute_difference_as_percent_of_the_mean_size": 3.7, "mean_absolute_difference_in_changes_between_members_as_percent_of_their_mean_size": 68.7}, "LC-ωPBE-D3(BJ) against ωB97M-V": {"on_each_member's_sign": {"agree": 4, "disagree": 0}, "on_each_pair's_order": {"agree": 4, "disagree": 0, "too_close_to_tell": 2}, "mean_difference": 13.1, "mean_absolute_difference_as_percent_of_the_mean_size": 15.5, "mean_absolute_difference_in_changes_between_members_as_percent_of_their_mean_size": 98.1}, "ωB97M-V in C-PCM against ωB97M-V": {"on_each_member's_sign": {"agree": 4, "disagree": 0}, "on_each_pair's_order": {"agree": 3, "disagree": 0, "too_close_to_tell": 3}, "mean_difference": -8.8, "mean_absolute_difference_as_percent_of_the_mean_size": 10.4, "mean_absolute_difference_in_changes_between_members_as_percent_of_their_mean_size": 24.0}}}]}